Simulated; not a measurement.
{"reaction": "Hf(CH3O)3Cp + SiH3OH → Hf(OSiH3)(CH3O)3 + CpH", "site": "SiH3OH stands for a lone silanol, in its smallest model. The surface is silica.", "what": "Exchange. It breaks Hf–C and H–O, and makes Hf–O and H–C.", "abbreviations": {"CpH": "cyclopentadiene, C5H6", "Cp": "cyclopentadienyl, C5H5"}, "about": "In area-selective deposition, unwanted growth often starts at a few sites or flaws of the surface that should stay bare. This is one first reaction at such a site, of a precursor, a fragment of one, an inhibitor, a co-reactant or a by-product. The second reactant is a small molecule that stands for one site of a surface, and its other groups only cap the bonds that would go on into the solid. It's free in the gas, so it lacks the solid's stiffness, crowding and neighbouring sites, and a cap that bends round and binds can set a value or a trend. Each molecule is taken as a monomer, though some dimerise, as many of Al's do. The entropies and rates are those of two free molecules, so they don't give a chance of sticking to a surface. The reaction was listed by rule, so the same pair may react faster in another way, and its molecules may never have been made. A complex may be held by a cap, and needn't be the lowest. Formulas show which atoms were joined at the start, and no multiple bonds.", "method": {"program": "PySCF 2.15.1, in Gaussian basis sets with density fitting. Elements beyond Kr have scalar-relativistic core potentials, and lighter ones no relativity.", "search": "The learned potential OrbMol-v2 searched each molecule's shapes, conformers and spins. It sought the path from random guesses with the bonds half made, and by drawing the free molecules together, and followed each saddle down on both sides. Isomers of one complex are taken to interconvert freely.", "structures": "The lowest few forms of each molecule and the lowest path's saddles were relaxed in ωB97X-D3(BJ), in def2-TZVP with def2-SVP on C and H. So were that path's intermediates, and the reactants' complex and the deepest one where the potential binds them by over 34 kJ/mol, in one whole spin. That functional also gave the harmonic vibrations (by finite differences), the dipoles, the Mayer bond orders and the Hirshfeld charges, whose free atoms are spherical, spin-restricted Hartree–Fock ones.", "energies": "Single points on those structures in def2-TZVPD, with no counterpoise correction. ωB97M-V is the main method, and each molecule has the spin that is lowest in it. Open shells are unrestricted, and so is a singlet saddle, pair's complex or molecule with a partly filled d shell, where ωB97X-D3(BJ) finds that lower. Those states were tested for stability only in that functional, from which the others start. The d⁰ molecules of Cr, Ru and Os were tested too, unless a doubt says otherwise, but are taken as open shells only where all four functionals prefer that by 8 kJ/mol or more, since exact exchange favours it. Other singlet molecules are restricted and untested. r²SCAN has no exact exchange, and usually puts barriers too low. Spin–orbit coupling is left out, but for the levels of free O, OH and halogen atoms, which are from separate first-order PBE0 runs in our DFT code.", "thermal_terms": "Ideal gases at 1 bar, of rigid rotors with unscaled harmonic vibrations, each in one conformer. The entropy of modes under about 100 cm⁻¹ is damped by Grimme's formula. All the methods share these terms.", "rates": "Transition-state theory from the free reactants over each saddle, with Eckart's tunnelling. That is in series with their meeting, as hard spheres 5 Å across, and with the products' parting, by detailed balance with such a meeting (or for a single product, with its falling apart at kT/h). They're forward rates, in the limit of high pressure, with any complex in a steady state. An error of 10 kJ/mol changes one eightfold at 300 °C. The shared entropies' error can be tenfold too, and isn't in the spread."}, "known_errors": ["Against measurements on small molecules, ωB97M-V missed three of our five marks. Its reaction enthalpies are off by 7 kJ/mol on average (8%) in 27 cases with no transition metal, which passed, and by 20 (24%) in 14 with one, which missed. Its 16 rates of abstraction are off threefold on average, which passed. Its 12 other rates are off twentyfold, and their changes between like cases by 106%, which missed. The worst are its only two of transition metals: Ti(NMe2)4 with NH3 is ten million times too slow, for no known reason, and Fe(CO)4 with H2, which changes spin, 20,000 times too fast. Its 20 activation energies are off by 7 kJ/mol (42%), which missed. In that order CCSD(T), which lacks that Ti case, is off by 6%, 16%, elevenfold, eightfold and 21%. Four more cases have no calculated rate. Nearly all the rates are of silanes and germanes, and none is of Mo, W, Ru, Rh or Ir, nor of an exchange between centres, a silylation, an addition to an oxo or a transfer of O.", "In 47 random cases with a rate, most of them small, a separate search from other random starts gave one over ten times higher in 1 (2%), by 300,000 times, and over ten times lower in 2.", "DFT refines only the potential's lowest saddle for a stage, unless that fails. ", "No site's model was checked against a measurement on a surface. So a small difference between two sites may be chance."], "molecules": {"Hf(CH3O)3Cp": {"spin": "singlet", "reacting_bonds": ["Hf–C 2.51 Å, order 0.32; summed over that group's 5 donor atoms, 1.56"], "charges_e": ["Hf +0.73"], "dipole_D": 1.52, "symmetry_number": 1}, "SiH3OH": {"spin": "singlet", "reacting_bonds": ["H–O 0.96 Å, order 0.94"], "dipole_D": 1.35, "symmetry_number": 1}, "Hf(OSiH3)(CH3O)3": {"spin": "singlet", "reacting_bonds": ["Hf–O 1.97 Å, order 0.90"], "charges_e": ["Hf +0.91"], "dipole_D": 2.15, "symmetry_number": 3}, "CpH": {"spin": "singlet", "reacting_bonds": ["H–C 1.11 Å, order 0.92"], "dipole_D": 0.49, "symmetry_number": 2}}, "reaction_enthalpy_at_298_K_kJ_mol": {"ωB97M-V": -16.2, "PW6B95-D3(BJ)": -12.1, "PBE0-D3(BJ)": -13.5, "r²SCAN-D4": -18.0, "range": "5.9 kJ/mol, 39% of their mean size", "signs": "agree"}, "of_which_zero_point_kJ_mol": -2.0, "reaction_entropy_at_298_K_J_mol_K": 25.7, "ωB97M-V_reaction_free_energy_at_1_bar_kJ_mol": {"100 °C": -25.0, "200 °C": -26.1, "300 °C": -27.0, "400 °C": -27.6}, "paths": [{"whole_spin": "singlet", "tries": 224, "path": "The lowest found. A lower one may exist.", "stages": [{"saddle_between": "the reactants' complex and the products' complex, by descents on the potential, whose saddle is like this one", "imaginary_mode_cm-1": "1180i", "enthalpy_over_the_free_reactants_at_298_K_kJ_mol": {"ωB97M-V": 42.9, "PW6B95-D3(BJ)": 48.5, "PBE0-D3(BJ)": 35.6, "r²SCAN-D4": 23.3, "range": "25.2 kJ/mol, 67% of their mean size", "signs": "agree"}, "of_which_zero_point_kJ_mol": -8.4, "entropy_at_298_K_J_mol_K": -173.5, "parting": ["Hf–C 2.61 Å, order 0.29; summed over that group's 5 donor atoms, 0.55", "H–O 1.28 Å, order 0.34"], "forming": ["Hf–O 2.12 Å, order 0.57", "H–C 1.36 Å, order 0.51"], "charge_on_the_first_reactants_atoms_e": 0.09, "structure_Å": "Hf 0.00 0.00 0.00; C 2.98 1.30 0.39; H 3.88 0.67 0.30; H 3.00 1.80 1.38; H 3.02 2.08 -0.39; O 1.83 0.53 0.26; C -1.72 0.59 2.75; H -1.44 1.46 3.38; H -1.54 -0.32 3.35; H -2.80 0.65 2.54; O -0.97 0.58 1.58; C -1.67 2.33 -1.43; H -1.12 3.20 -1.83; H -2.47 2.08 -2.15; H -2.14 2.62 -0.47; O -0.81 1.24 -1.27; C 0.02 -3.65 -0.45; H 0.32 -4.48 -1.10; C 0.88 -3.00 0.51; H 1.97 -3.04 0.51; C 0.08 -2.23 1.35; H 0.44 -1.65 2.21; C -1.31 -2.46 1.00; H -2.17 -2.02 1.51; C -1.34 -3.36 -0.05; H -2.24 -3.71 -0.56; O 0.04 -1.32 -1.65; H 0.08 -2.53 -1.22; Si -0.70 -1.01 -3.10; H 0.01 0.06 -3.84; H -2.13 -0.67 -2.92; H -0.62 -2.27 -3.89"}], "lowest_complexes_found": [{"what": "the reactants' complex", "enthalpy_over_the_free_reactants_at_298_K_kJ_mol": {"ωB97M-V": -54.4, "PW6B95-D3(BJ)": -48.6, "PBE0-D3(BJ)": -46.7, "r²SCAN-D4": -49.6, "range": "7.7 kJ/mol, 15% of their mean size", "signs": "agree"}, "entropy_at_298_K_J_mol_K": -200.6, "parting": ["Hf–C 2.50 Å, order 0.35; summed over that group's 5 donor atoms, 1.67", "H–O 0.96 Å, order 0.93"], "forming": ["Hf–O 2.23 Å, order 0.39", "H–C 3.49 Å, order 0.00"], "other_bonds_between_the_two": ["O–Si 1.92 Å, order 0.54"], "charge_on_the_first_reactants_atoms_e": 0.09}]}], "rates": {"°C": [100, 200, 300, 400], "log10_rate_constant_cm3_per_molecule_and_s": {"ωB97M-V": [-21.1, -19.9, -19.1, -18.4], "PW6B95-D3(BJ)": [-21.9, -20.5, -19.6, -18.9], "PBE0-D3(BJ)": [-20.1, -19.1, -18.4, -17.9], "r²SCAN-D4": [-18.4, -17.8, -17.3, -16.9], "range": [3.5, 2.7, 2.3, 2.0]}, "ωB97M-V_log10_chance_per_collision": [-11.7, -10.5, -9.7, -9.1], "ωB97M-V_limited_at_300_°C_by": "a saddle", "ωB97M-V_tunnelling_factor_at_the_highest_saddle": [2.7, 1.8, 1.5, 1.3]}, "run_times": ["search over shapes, conformers and spins, with the learned potential OrbMol-v2 (26 atoms): 138 s on 16 vCPUs (AMD EPYC).", "ωB97X-D3(BJ) relaxations and vibrations, and single points in four functionals, in PySCF, 2 runs (21 to 26 atoms): 1,307 to 2,390 s each on 16 vCPUs (AMD EPYC).", "search over shapes, conformers and spins, with the learned potential OrbMol-v2, 3 runs (6 to 21 atoms): 14 to 33 s each on 4 vCPUs (AMD EPYC, Intel Xeon).", "ωB97X-D3(BJ) relaxations and vibrations, and single points in four functionals, in PySCF, 2 runs (6 to 11 atoms): 55 to 154 s each on 4 vCPUs (AMD EPYC).", "search for a reaction's path, with the learned potential OrbMol-v2, 2 runs (32 atoms): 959 to 2,177 s each on 16 vCPUs (AMD EPYC, Intel Xeon).", "ωB97X-D3(BJ) saddle search and vibrations, and single points in four functionals, in PySCF (32 atoms): 4,361 s on 16 vCPUs (AMD EPYC).", "ωB97X-D3(BJ) relaxation of a complex, its vibrations, and single points in four functionals, in PySCF (32 atoms): 5,823 s on 16 vCPUs (AMD EPYC)."]}